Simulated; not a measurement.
{"material": "Pmmn Cu₃Al(001) on Fm-3m AgBr(100)", "family": "metals on semiconductors and insulators", "design": {"substrate": "AgBr", "film": "Cu3Al", "fit": 1}, "method": "One abrupt interface between two stoichiometric slabs in vacuum, at 0 K, with the film strained to the substrate. Indices are on the axes of each space group's standard setting. Each crystal was relaxed beforehand in r²SCAN+rVV10 in VASP. The learned potential PET-MAD ranked its faces and endings, and with D3 chose the arrangement, and but for magnetic metals and some other magnets set the film's thinning and inner displacements and each slab's far face, which DFT holds as they are. r²SCAN+rVV10 in our DFT code (PAW, 480 eV, dipole correction) relaxed up to 6 Å on each side of the interface, and the same atoms of each slab alone, for up to three pairs of endings. The values are those of the pair with the highest work of separation less the cost of its two cuts, which is the potential's less what the bare slabs gain in DFT. Band edges are those of the unstrained bulk crystals in HSE06, plus any spin–orbit shift from r²SCAN in VASP, lined up by the atoms' potentials in each slab's middle, and followed to the interface along any field there.", "check_against_measurements": {"summary": "The barriers were compared with published measurements on 249 pairs, whatever face was measured and with a pair's two barriers related by its measured gap, and were 0.45 eV off for electrons and 0.53 for holes (root mean square), with the largest misses on wide gaps. Their differences between two substrates under one metal beat predicting none, though for electrons only narrowly without the gaps of over 5 eV, but those between two metals on one substrate didn't: they were 0.44 eV off against 0.38, though 70% of those measured at 0.2 eV or more had the right sign. The works were compared with those of 62 pairs, mostly from liquid drops on ceramics or glass and then raised by 28% (the median by which the solid metals' calculated surface energies exceed their liquids' measured surface tensions), and were 0.76 J/m² too high on average, most of all on nitrides, SiC and diamond, and their differences were worse than predicting none (1.04 against 0.54 J/m²). The dipole is unchecked. Where two metals' barriers were calculated to differ by 0.65 eV or more, the measured difference was typically a third of that, so a ranking of metals is the calculation's, and may not hold in real contacts. The 25 electron barriers that were calculated at 0.6 eV or less, with 1.5 eV or more for holes, were 0.5 eV too low on average. About a fifth of the library was added after this comparison: most of its magnets, ordered alloys and semimetals, every crystal of over 24 atoms, and those with Pr, Nd or a noble gas. Eleven electron barriers with those metals, seven of them Cr's, were then 0.77 eV off, or 0.43 without Cr on BN, which was 2.2 eV too low. Three more were stopped unfinished.", "properties": {"electron barrier": {"bar": "missed, with an error in a change of substrate of 0.63 eV, against a bar of 0.40 and 1.31 for predicting no change", "least_change_taken_as_resolved": "0.65 eV"}, "hole barrier": {"bar": "missed, with an error in a change of substrate of 0.80 eV, against a bar of 0.40 and 1.71 for predicting no change", "least_change_taken_as_resolved": "0.8 eV"}}, "failed": {"a barrier's change between two metals on one substrate": "an error of 0.44 eV, against a bar of 0.40 and 0.38 for predicting no change", "work of separation": "an error in a change of 1.04 J/m², against a bar of 0.45 and 0.54 for predicting no change"}}, "known_limit": "Against measurements of liquid metals on crystals with a gap, this method's works of separation did worse than predicting no change. They are those of ideal, clean faces, and can be many times the measured ones, above all on diamond, SiC and nitrides. Our DFT code often warns that a k-mesh, which is shifted off Γ, lacks the crystal's symmetry. For 107 bulk crystals with that warning, the HSE06 gaps were within 0.1 eV of VASP's. Its effect on the slabs is untested.", "warnings": ["Nothing tests how far the two crystals would react in time, or whether this interface could be grown. Other faces, endings or oxygen contents can give very different values."], "caution": "Some of these results are doubtful; see the notes after them.", "substrate": {"formula": "AgBr", "space_group": "Fm-3m", "lattice_lengths_A": [5.74, 5.74, 5.74], "face": "(100)", "cells_in_the_ending": 1, "outer_planes_before_relaxing": "AgBr, AgBr at 2.9 Å", "on_the_relaxed_bare_face": "each element's outermost atom lies at a depth of 0.0 Å for Br and 0.5 Å for Ag", "hse06_gap_eV": 1.94, "r2scan_rvv10_gap_without_spin_orbit_coupling_eV": 1.24, "spin_orbit_coupling_included": true, "bare_ionisation_energy_eV": 6.2, "bare_electron_affinity_eV": 4.25}, "film": {"formula": "Cu3Al", "space_group": "Pmmn", "lattice_lengths_A": [4.175, 5.096, 4.498], "face": "(001)", "cells_in_the_ending": 1, "outer_planes_before_relaxing": "CuAl, Cu₂ at 0.8 Å, Cu₂ at 2.2 Å", "on_the_relaxed_bare_face": "each element's outermost atom lies at a depth of 0.0 Å for Al and 0.1 Å for Cu", "note": "The lattice lengths are the unstrained crystal's, and the bare levels the strained film's.", "bare_work_function_eV": 4.46}, "fit": "4 cells of Cu₃Al(001) on 5 of AgBr(100), with [100] along [011], in 82.4 Å² and 176 atoms; the film is strained by −0.4% and −2.8% in the plane and +1.5% along its normal", "values": {"electron_barrier_eV": 1.19, "hole_barrier_eV": 0.76, "work_of_separation_J_per_m2": 1.39, "shortest_distance_across_A": 2.46, "interface_dipole_eV": -0.98}, "standard_errors": {"work_of_separation_J_per_m2": 0.02, "electron_barrier_eV": 0.04, "hole_barrier_eV": 0.04, "interface_dipole_eV": 0.2, "shortest_distance_across_A": 0.04}, "definitions": {"electron_barrier_eV": "The substrate's conduction edge less the Fermi level.", "hole_barrier_eV": "The Fermi level less the substrate's valence edge.", "work_of_separation_J_per_m2": "The energy to part the interface into two relaxed slabs, with the film still strained.", "shortest_distance_across_A": "The shortest distance between an atom of the substrate and one of the film.", "interface_dipole_eV": "How far joining raises the film's levels against the substrate's, from where a common vacuum level puts them.", "standard_errors": "Rough allowances for tied endings, a field in a slab, charge in r²SCAN's bands or a semimetal's gap on the k-mesh. They aren't statistical, and leave out the method's own error."}, "search": ["the learned potential PET-MAD, with D3's dispersion, relaxed 32 placings of 2 pairs of endings, and has a work of separation of 1.53 J/m² for this one", "AgBr ends, before relaxing and in one cell of its face, in AgBr, AgBr at 2.9 Å", "Cu₃Al ends, before relaxing and in one cell of its face, in CuAl, Cu₂ at 0.8 Å, Cu₂ at 2.2 Å"], "other_endings": ["in the same DFT with Cu₃Al ending in Cu₂, CuAl at 0.8 Å, CuAl at 2.3 Å, which ranks 0.04 J/m² behind: electron barrier 1.11 eV, hole barrier 0.83 eV, dipole −0.57 eV and work of separation 1.36 J/m², with a bare work function of 4.79 eV for Cu₃Al and Al–Ag nearest across (its joined cell's furthest atom, of Ag, moved 0.87 Å)", "another pair of endings ties with the first, in this ranking or in the potential's alone, so its values could have come first"], "bonding": "shortest distance across 2.46 Å (Al–Br, the film's atom first); contacts within 1.17 times their covalent radii and 0.7 Å of both atoms' shortest: Al–Br 3.6 per nm² at 2.46–2.55 Å, Cu–Ag 21.9 per nm² at 2.54–3.02 Å, Al–Ag 4.9 per nm² at 2.70–3.10 Å", "structure": {"cell_A": [[4.059, 0.0, 0.0], [0.0, 20.293, 0.0], [0.0, 0.0, 48.0]], "symbols": "Ag Br Ag Br Ag Br Ag Br Ag Br Ag Br Ag Br Ag Br Ag Br Ag Br Ag Br Ag Br Ag Br Ag Br Ag Br Ag Br Ag Br Ag Br Ag Br Ag Br Ag Br Ag Br Ag Br Ag Br Ag Br Ag Br Ag Br Ag Br Ag Br Ag Br Ag Br Ag Br Ag Br Ag Br Ag Br Ag Br Ag Br Ag Br Ag Br Ag Br Al Cu Cu Cu Cu Cu Cu Al Al Cu Cu Cu Cu Cu Cu Al Al Cu Cu Cu Cu Cu Cu Al Al Cu Cu Cu Cu Cu Cu Al Al Cu Cu Cu Cu Cu Cu Al Al Cu Cu Cu Cu Cu Cu Al Al Cu Cu Cu Cu Cu Cu Al Al Cu Cu Cu Cu Cu Cu Al Al Cu Cu Cu Cu Cu Cu Al Al Cu Cu Cu Cu Cu Cu Al Al Cu Cu Cu Cu Cu Cu Al Al Cu Cu Cu Cu Cu Cu Al", "substrate_atoms": 80, "positions_from_the_learned_potential_A": [[2.03, 2.05, 6.87], [4.05, 0.02, 6.57], [0.01, 0.01, 9.43], [2.04, 2.04, 9.64], [2.03, 2.03, 12.46], [0.0, 0.0, 12.46], [0.0, 0.0, 15.33], [2.03, 2.03, 15.33], [2.03, 2.03, 18.2], [0.0, 0.0, 18.2], [0.0, 0.0, 21.07], [2.03, 2.03, 21.07], [1.98, 2.0, 23.97], [4.02, 20.27, 24.03], [4.03, 0.29, 27.87], [2.0, 2.2, 26.88], [2.03, 6.1, 6.87], [4.05, 4.08, 6.57], [0.01, 4.07, 9.43], [2.04, 6.1, 9.64], [2.03, 6.09, 12.46], [0.0, 4.06, 12.46], [0.0, 4.06, 15.33], [2.03, 6.09, 15.33], [2.03, 6.09, 18.2], [0.0, 4.06, 18.2], [0.0, 4.06, 21.07], [2.03, 6.09, 21.07], [1.95, 6.04, 23.83], [4.01, 3.99, 23.93], [4.03, 4.92, 27.91], [2.0, 6.21, 26.55], [2.03, 10.16, 6.87], [4.05, 8.13, 6.57], [0.01, 8.13, 9.43], [2.04, 10.16, 9.64], [2.03, 10.15, 12.46], [4.06, 8.12, 12.46], [4.06, 8.12, 15.33], [2.03, 10.15, 15.33], [2.03, 10.15, 18.2], [4.06, 8.12, 18.2], [4.06, 8.12, 21.07], [2.03, 10.15, 21.07], [1.97, 10.15, 23.84], [4.01, 8.1, 23.86], [4.03, 8.09, 27.92], [2.0, 9.98, 26.56], [2.03, 14.22, 6.87], [4.05, 12.19, 6.57], [0.01, 12.19, 9.43], [2.04, 14.22, 9.64], [2.03, 14.21, 12.46], [0.0, 12.18, 12.46], [0.0, 12.18, 15.33], [2.03, 14.21, 15.33], [2.03, 14.21, 18.2], [0.0, 12.18, 18.2], [0.0, 12.18, 21.07], [2.03, 14.21, 21.07], [1.99, 14.19, 23.98], [4.01, 12.22, 23.94], [4.02, 11.29, 27.91], [2.01, 14.0, 26.88], [2.03, 18.28, 6.87], [4.05, 16.25, 6.57], [0.01, 16.24, 9.43], [2.04, 18.28, 9.64], [2.03, 18.26, 12.46], [0.0, 16.23, 12.46], [0.0, 16.23, 15.33], [2.03, 18.26, 15.33], [2.03, 18.26, 18.2], [0.0, 16.23, 18.2], [0.0, 16.23, 21.07], [2.03, 18.26, 21.07], [2.0, 18.24, 23.91], [4.05, 16.22, 24.05], [4.03, 15.91, 27.86], [2.09, 18.26, 26.82], [4.03, 0.47, 41.43], [4.03, 18.23, 41.39], [2.0, 19.49, 40.74], [2.0, 16.96, 40.74], [4.03, 19.5, 39.21], [4.03, 16.96, 39.21], [2.0, 0.47, 38.49], [2.0, 18.23, 38.46], [4.03, 0.47, 36.98], [4.03, 18.23, 36.99], [2.0, 19.5, 36.23], [2.0, 16.96, 36.23], [4.03, 19.5, 34.77], [4.03, 16.96, 34.77], [2.0, 0.47, 34.0], [2.0, 18.23, 34.01], [4.03, 0.46, 32.52], [4.03, 18.23, 32.52], [2.0, 19.47, 31.76], [2.01, 16.98, 31.75], [4.03, 19.45, 30.26], [4.03, 17.0, 30.26], [2.0, 0.44, 29.62], [2.0, 18.23, 29.31], [4.03, 15.69, 41.43], [4.03, 13.15, 41.39], [2.0, 14.41, 40.74], [2.0, 11.89, 40.74], [4.03, 14.42, 39.21], [4.03, 11.89, 39.21], [2.0, 15.69, 38.49], [2.0, 13.16, 38.46], [4.03, 15.69, 36.98], [4.03, 13.15, 36.99], [2.0, 14.42, 36.23], [2.0, 11.89, 36.23], [4.03, 14.42, 34.77], [4.03, 11.89, 34.77], [2.01, 15.69, 34.0], [2.0, 13.16, 34.01], [4.03, 15.7, 32.52], [4.03, 13.18, 32.54], [2.01, 14.4, 31.72], [2.01, 11.91, 31.79], [4.03, 14.46, 30.25], [4.03, 12.0, 30.33], [2.0, 15.72, 29.61], [2.0, 13.17, 29.34], [4.03, 10.62, 41.43], [4.03, 8.08, 41.39], [2.0, 9.34, 40.74], [2.0, 6.82, 40.74], [4.03, 9.35, 39.21], [4.03, 6.81, 39.21], [2.0, 10.62, 38.49], [2.0, 8.08, 38.46], [4.03, 10.62, 36.98], [4.03, 8.08, 36.99], [2.0, 9.35, 36.23], [2.0, 6.81, 36.23], [4.03, 9.35, 34.77], [4.03, 6.81, 34.77], [2.0, 10.61, 34.01], [2.0, 8.08, 34.0], [4.03, 10.64, 32.53], [4.03, 8.08, 32.5], [2.0, 9.38, 31.78], [2.0, 6.79, 31.78], [4.03, 9.4, 30.25], [4.03, 6.76, 30.26], [2.0, 10.67, 29.59], [2.0, 8.08, 29.67], [4.03, 5.54, 41.43], [4.03, 3.01, 41.39], [2.0, 4.27, 40.74], [2.0, 1.74, 40.74], [4.03, 4.28, 39.21], [4.03, 1.74, 39.21], [2.0, 5.54, 38.49], [2.0, 3.01, 38.46], [4.03, 5.54, 36.98], [4.03, 3.01, 36.99], [2.0, 4.28, 36.23], [2.0, 1.74, 36.23], [4.03, 4.28, 34.77], [4.03, 1.74, 34.77], [2.0, 5.55, 34.02], [2.0, 3.0, 34.01], [4.03, 5.53, 32.53], [4.03, 2.98, 32.54], [2.0, 4.26, 31.79], [2.01, 1.76, 31.72], [4.03, 4.16, 30.33], [4.03, 1.7, 30.25], [2.0, 5.48, 29.59], [2.0, 2.99, 29.34]], "relaxed_positions_A": [[2.03, 2.05, 6.87], [4.05, 0.02, 6.57], [0.01, 0.01, 9.43], [2.04, 2.04, 9.64], [2.03, 2.03, 12.46], [0.0, 0.0, 12.46], [0.0, 0.0, 15.33], [2.03, 2.03, 15.33], [2.03, 2.03, 18.2], [0.0, 0.0, 18.2], [0.0, 0.0, 21.07], [2.03, 2.03, 21.07], [2.0, 2.01, 23.92], [4.04, 20.28, 24.05], [4.03, 0.26, 27.85], [2.0, 2.19, 26.88], [2.03, 6.1, 6.87], [4.05, 4.08, 6.57], [0.01, 4.07, 9.43], [2.04, 6.1, 9.64], [2.03, 6.09, 12.46], [0.0, 4.06, 12.46], [0.0, 4.06, 15.33], [2.03, 6.09, 15.33], [2.03, 6.09, 18.2], [0.0, 4.06, 18.2], [0.0, 4.06, 21.07], [2.03, 6.09, 21.07], [2.0, 6.05, 23.82], [4.03, 4.0, 23.95], [4.03, 4.88, 27.9], [2.0, 6.2, 26.56], [2.03, 10.16, 6.87], [4.05, 8.13, 6.57], [0.01, 8.13, 9.43], [2.04, 10.16, 9.64], [2.03, 10.15, 12.46], [4.06, 8.12, 12.46], [4.06, 8.12, 15.33], [2.03, 10.15, 15.33], [2.03, 10.15, 18.2], [4.06, 8.12, 18.2], [4.06, 8.12, 21.07], [2.03, 10.15, 21.07], [2.0, 10.15, 23.82], [4.03, 8.1, 23.88], [4.03, 8.09, 27.86], [2.0, 9.99, 26.56], [2.03, 14.22, 6.87], [4.05, 12.19, 6.57], [0.01, 12.19, 9.43], [2.04, 14.22, 9.64], [2.03, 14.21, 12.46], [0.0, 12.18, 12.46], [0.0, 12.18, 15.33], [2.03, 14.21, 15.33], [2.03, 14.21, 18.2], [0.0, 12.18, 18.2], [0.0, 12.18, 21.07], [2.03, 14.21, 21.07], [2.01, 14.19, 23.92], [4.03, 12.21, 23.95], [4.03, 11.31, 27.9], [2.0, 14.0, 26.88], [2.03, 18.28, 6.87], [4.05, 16.25, 6.57], [0.01, 16.24, 9.43], [2.04, 18.28, 9.64], [2.03, 18.26, 12.46], [0.0, 16.23, 12.46], [0.0, 16.23, 15.33], [2.03, 18.26, 15.33], [2.03, 18.26, 18.2], [0.0, 16.23, 18.2], [0.0, 16.23, 21.07], [2.03, 18.26, 21.07], [2.01, 18.25, 23.88], [4.05, 16.21, 24.06], [4.03, 15.93, 27.85], [2.06, 18.25, 26.8], [4.03, 0.47, 41.47], [4.03, 18.23, 41.43], [2.0, 19.49, 40.78], [2.0, 16.96, 40.78], [4.03, 19.5, 39.25], [4.03, 16.96, 39.25], [2.0, 0.47, 38.53], [2.0, 18.23, 38.5], [4.03, 0.47, 37.03], [4.03, 18.23, 37.03], [2.0, 19.5, 36.27], [2.0, 16.96, 36.27], [4.03, 19.5, 34.82], [4.03, 16.96, 34.82], [2.0, 0.47, 34.03], [2.0, 18.23, 34.0], [4.03, 0.46, 32.54], [4.03, 18.23, 32.52], [2.0, 19.48, 31.74], [2.0, 16.98, 31.74], [4.03, 19.46, 30.26], [4.03, 17.01, 30.26], [2.0, 0.43, 29.59], [2.0, 18.23, 29.26], [4.03, 15.69, 41.47], [4.03, 13.15, 41.43], [2.0, 14.41, 40.78], [2.0, 11.89, 40.78], [4.03, 14.42, 39.25], [4.03, 11.89, 39.25], [2.0, 15.69, 38.53], [2.0, 13.16, 38.5], [4.03, 15.69, 37.03], [4.03, 13.15, 37.03], [2.0, 14.42, 36.27], [2.0, 11.89, 36.27], [4.03, 14.42, 34.82], [4.03, 11.89, 34.82], [2.0, 15.69, 34.03], [2.0, 13.16, 34.01], [4.03, 15.71, 32.54], [4.03, 13.19, 32.54], [2.0, 14.42, 31.7], [2.0, 11.92, 31.78], [4.03, 14.49, 30.24], [4.03, 12.03, 30.34], [2.0, 15.74, 29.59], [2.0, 13.19, 29.3], [4.03, 10.62, 41.47], [4.03, 8.08, 41.43], [2.0, 9.34, 40.78], [2.0, 6.82, 40.78], [4.03, 9.35, 39.25], [4.03, 6.81, 39.25], [2.0, 10.62, 38.53], [2.0, 8.08, 38.5], [4.03, 10.62, 37.03], [4.03, 8.08, 37.03], [2.0, 9.35, 36.27], [2.0, 6.81, 36.27], [4.03, 9.35, 34.82], [4.03, 6.81, 34.82], [2.0, 10.62, 34.04], [2.0, 8.08, 34.0], [4.03, 10.64, 32.53], [4.03, 8.08, 32.48], [2.0, 9.39, 31.76], [2.0, 6.78, 31.76], [4.03, 9.4, 30.23], [4.03, 6.76, 30.23], [2.0, 10.69, 29.59], [2.0, 8.08, 29.65], [4.03, 5.54, 41.47], [4.03, 3.01, 41.43], [2.0, 4.27, 40.78], [2.0, 1.74, 40.78], [4.03, 4.28, 39.25], [4.03, 1.74, 39.25], [2.0, 5.54, 38.53], [2.0, 3.01, 38.5], [4.03, 5.54, 37.03], [4.03, 3.01, 37.03], [2.0, 4.28, 36.27], [2.0, 1.74, 36.27], [4.03, 4.28, 34.82], [4.03, 1.74, 34.82], [2.0, 5.55, 34.04], [2.0, 3.0, 34.01], [4.03, 5.52, 32.53], [4.03, 2.97, 32.54], [2.0, 4.24, 31.78], [2.0, 1.74, 31.7], [4.03, 4.13, 30.34], [4.03, 1.68, 30.25], [2.0, 5.47, 29.59], [2.0, 2.97, 29.3]], "largest_force_eV_per_A": 0.021}, "notes_on_the_results": {"warnings": ["The joined cell has rearranged, moving an atom of Ag in AgBr by 1.4 Å, and another search could end elsewhere."]}, "run_times": ["structure search with the learned potential PET-MAD and D3 (176 atoms): 239 s on 16 vCPUs (AMD EPYC).", "r²SCAN+rVV10 potentials and edges of a bulk crystal in our DFT code (2 atoms): 5 s on 16 vCPUs (AMD EPYC).", "HSE06 band edges of a bulk crystal in our DFT code (2 atoms): 5 s on 16 vCPUs (AMD EPYC).", "r²SCAN+rVV10 relaxation of a slab in our DFT code, 5 runs (80 to 176 atoms): 218 to 1,100 s each on 16 vCPUs (Intel Xeon).", "r²SCAN+rVV10 single point of a slab in our DFT code, 2 runs (176 atoms): 308 to 372 s each on 60 vCPUs (Intel Xeon).", "r²SCAN+rVV10 single point of a slab in our DFT code, 3 runs (80 to 96 atoms): 114 to 178 s each on 16 vCPUs (Intel Xeon)."]}